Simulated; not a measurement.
{"title": "Ordered monolayers of R–COOH (R = octyl) on bare Cu(111)", "method": "Plane-wave PAW DFT in VASP 6.6.1, at 0 K with no vibrations. rev-vdW-DF2 relaxed the structures, and r²SCAN+rVV10, optB88-vdW and BEEF-vdW are single points on those. The three vdW-DFs use VASP's recommended PAW datasets at 500 eV, and r²SCAN+rVV10 harder ones at 600 eV. The single points have real-space projectors, a dipole correction and on a metal a finer mesh of k-points than the relaxations. Smearing is Gaussian, of 0.15 eV on a metal and otherwise 0.03, and energies are extrapolated to none. At each density, rigid molecules with extended chains were packed from random starts, the learned potential PET-MAD-S with D3 relaxed and varied the best of those, and DFT relaxed the lowest few. The free molecule is the lowest of up to four conformers, with its chain extended.", "known_errors": "This kind of calculation missed our marks against measured monolayers, each of which was compared at its measured density, or else at the one with the lowest energy per molecule. For 33 layers the change of work function was off by 0.5 to 0.6 eV (69 to 87%, by the functional), mostly too negative, which is about as poor as guessing one value. Only 8 of those were measured from a clean face, and there rev-vdW-DF2 was off by 0.4 eV (56%). The tilts of 22 were off by 23° (109%), mostly too large. The thicknesses of 13 were off by 18%, and the densities of 18 by 19%, both mostly too small. The energies are unchecked. A second, harder search of 55 random layers found a packing over 0.1 eV lower for 3 of them, by up to 0.3 eV (16%). It moved their changes of work function, which depend strongly on the packing, by about 0.14 eV (12%) on average, and by up to 1.6 eV. Finer k-points moved 16 layers' energies by at most 0.02 eV (0.3% on average). The layer is a perfect crystal with at most three molecules in its cell, on a flat face. So small a cell can space the heads unevenly, which overstates a layer's crowding. A real layer has disordered chains, domains and pinholes, and may rebuild the face, as thiolates do on Cu, Ag and Au by binding adatoms. The search started from the stated form of the head, with acidic protons free to move, so another form may be lower. No barrier to forming the layer, or to its falling apart, was calculated. The energies leave out the entropy that a gas loses on binding, and any solvent, so they don't by themselves say which density forms. ", "face": {"name": "bare Cu(111)", "made": "The slab was cut from the bulk crystal, with 4 atomic layers. The lowest 2 are held at the bulk's places. It keeps the lattice constants of r²SCAN+rVV10, and was relaxed again in each layer's own cell."}, "molecule": {"formula": "C₉H₁₈O₂", "smiles": "OC(=O)CCCCCCCC", "R": "octyl"}, "equation": "R–COOH → RCOO* + ½ H₂", "notation": "* marks what is on the face, and a negative energy is downhill from the clean face and the gas. A tilt is from the face's normal, and the thickness runs from the clean face's highest atom to each molecule's highest, both other than H, and is averaged over the cell's molecules. The change of work function is that of the vacuum level over the face, against that under the slab.", "layers": [{"molecules_per_nm²": 5.21, "area_per_molecule_Å²": 19.2, "molecules_in_the_cell": 2, "k_points": "5×10", "energy_of_the_equation_per_molecule_eV": {"rev-vdW-DF2": -1.19, "r²SCAN+rVV10": -1.41, "optB88-vdW": -1.58, "BEEF-vdW": -0.83}, "energy_per_area_in_rev-vdW-DF2_eV_per_nm²": -6.2, "change_of_work_function_eV": {"rev-vdW-DF2": -1.06, "r²SCAN+rVV10": -1.12, "optB88-vdW": -0.99, "BEEF-vdW": -0.87}, "work_function_of_the_clean_slab_eV": {"rev-vdW-DF2": 5.07, "r²SCAN+rVV10": 4.95, "optB88-vdW": 5.08, "BEEF-vdW": 4.99}, "tilt_of_each_tail_degrees": [26, 23], "thickness_Å": 11.9, "gauche_bonds_within_the_cell's_tails": 0, "each_molecule's_bonds_to_the_face_Å": ["O–Cu 2.00, O–Cu 2.00", "O–Cu 2.00, O–Cu 2.02"], "packings_relaxed_with_the_potential": 80, "DFT's_other_packings_above_it_eV_per_molecule": [0.17, 0.2]}, {"molecules_per_nm²": 4.55, "area_per_molecule_Å²": 22.0, "molecules_in_the_cell": 1, "k_points": "8×9", "energy_of_the_equation_per_molecule_eV": {"rev-vdW-DF2": -1.22, "r²SCAN+rVV10": -1.42, "optB88-vdW": -1.6, "BEEF-vdW": -0.96}, "energy_per_area_in_rev-vdW-DF2_eV_per_nm²": -5.6, "change_of_work_function_eV": {"rev-vdW-DF2": -1.06, "r²SCAN+rVV10": -1.11, "optB88-vdW": -1.03, "BEEF-vdW": -0.87}, "work_function_of_the_clean_slab_eV": {"rev-vdW-DF2": 5.07, "r²SCAN+rVV10": 4.94, "optB88-vdW": 5.09, "BEEF-vdW": 4.97}, "tilt_of_each_tail_degrees": [36], "thickness_Å": 11.1, "gauche_bonds_within_the_cell's_tails": 0, "each_molecule's_bonds_to_the_face_Å": ["O–Cu 1.98, O–Cu 2.01"], "packings_relaxed_with_the_potential": 76, "DFT's_other_packings_above_it_eV_per_molecule": [0.05, 0.15]}, {"molecules_per_nm²": 3.64, "area_per_molecule_Å²": 27.4, "molecules_in_the_cell": 1, "k_points": "7×10", "energy_of_the_equation_per_molecule_eV": {"rev-vdW-DF2": -1.2, "r²SCAN+rVV10": -1.41, "optB88-vdW": -1.56, "BEEF-vdW": -0.93}, "energy_per_area_in_rev-vdW-DF2_eV_per_nm²": -4.4, "change_of_work_function_eV": {"rev-vdW-DF2": -0.96, "r²SCAN+rVV10": -1.02, "optB88-vdW": -0.9, "BEEF-vdW": -0.81}, "work_function_of_the_clean_slab_eV": {"rev-vdW-DF2": 5.07, "r²SCAN+rVV10": 4.95, "optB88-vdW": 5.08, "BEEF-vdW": 4.99}, "tilt_of_each_tail_degrees": [50], "thickness_Å": 9.4, "gauche_bonds_within_the_cell's_tails": 0, "each_molecule's_bonds_to_the_face_Å": ["O–Cu 2.00, O–Cu 2.00"], "packings_relaxed_with_the_potential": 71, "DFT's_other_packings_above_it_eV_per_molecule": [0.1, 0.17]}], "between_the_densities": {"molecules_per_nm²_with_the_lowest_energy_per_molecule": {"rev-vdW-DF2": 4.55, "r²SCAN+rVV10": 4.55, "optB88-vdW": 4.55, "BEEF-vdW": 4.55}, "one_density_is_within_0.05_eV_of_the_lowest_in_every_method": true, "energy_of_each_added_molecule_eV": {"from 3.64 to 4.55 per nm²": {"rev-vdW-DF2": -1.3, "r²SCAN+rVV10": -1.5, "optB88-vdW": -1.8, "BEEF-vdW": -1.1}, "from 4.55 to 5.21 per nm²": {"rev-vdW-DF2": -0.9, "r²SCAN+rVV10": -1.4, "optB88-vdW": -1.4, "BEEF-vdW": 0.1}}, "note": "An added molecule's energy is a small difference between two layers, which magnifies their errors several times."}, "structure_of_one_layer": {"molecules_per_nm²": 4.55, "cell_Å": [[-2.518, 4.36, 0.0], [-3.776, -2.18, 0.0], [0.0, 0.0, 36.0]], "atoms_Å": ["Cu -2.52 1.45 1.00 held", "Cu -1.26 0.73 3.06 held", "Cu 0.01 -0.02 5.18", "Cu -5.00 1.44 7.33", "Cu -1.26 -0.73 1.00 held", "Cu -2.52 2.91 3.06 held", "Cu -1.24 2.21 5.14", "Cu -3.75 -0.71 7.15", "Cu -3.78 -0.73 1.00 held", "Cu -2.52 -1.45 3.06 held", "Cu -3.78 2.19 5.15", "Cu -2.49 1.47 7.13", "Cu -5.04 1.45 1.00 held", "Cu -3.78 0.73 3.06 held", "Cu -2.49 0.00 5.12", "Cu -1.25 -0.70 7.27", "O -4.01 3.65 9.23", "C -4.27 2.57 9.86", "O -4.67 1.48 9.32", "C -4.03 2.57 11.36", "C -4.28 3.93 12.02", "C -3.81 3.97 13.48", "C -4.06 5.33 14.14", "C -3.53 5.41 15.57", "C -3.78 6.77 16.23", "C -3.24 6.85 17.66", "C -3.49 8.20 18.32", "H -4.64 1.77 11.82", "H -2.97 2.28 11.48", "H -3.75 4.71 11.44", "H -5.36 4.18 11.96", "H -2.73 3.73 13.52", "H -4.33 3.18 14.06", "H -5.14 5.55 14.13", "H -3.58 6.12 13.53", "H -3.99 4.61 16.18", "H -2.44 5.20 15.57", "H -3.32 7.57 15.62", "H -4.86 6.98 16.24", "H -3.69 6.05 18.27", "H -2.15 6.65 17.65", "H -4.57 8.41 18.40", "H -3.04 9.02 17.74", "H -3.07 8.25 19.34"]}, "run_times": ["rev-vdW-DF2 relaxation of a molecule in VASP, with the learned potential PET-MAD-S choosing the steps, 2 runs (29 atoms): 282 to 550 s each on 32 vCPUs (AMD EPYC, Intel Xeon).", "single points of a molecule in VASP, in rev-vdW-DF2, optB88-vdW, BEEF-vdW (29 atoms): 417 s on 32 vCPUs (AMD EPYC).", "single points of a molecule in VASP, in r²SCAN+rVV10 (29 atoms): 352 s on 32 vCPUs (AMD EPYC).", "rev-vdW-DF2 relaxation of a molecule in VASP, with the learned potential PET-MAD-S choosing the steps (2 atoms): 160 s on 8 vCPUs (AMD EPYC).", "single points of a molecule in VASP, in rev-vdW-DF2, optB88-vdW, BEEF-vdW (2 atoms): 206 s on 8 vCPUs (AMD EPYC).", "single points of a molecule in VASP, in r²SCAN+rVV10 (2 atoms): 183 s on 8 vCPUs (AMD EPYC).", "search over packings with the learned potential PET-MAD-S and D3 (84 atoms): 785 s on 32 vCPUs (AMD EPYC).", "rev-vdW-DF2 relaxation in VASP, with the learned potential PET-MAD-S choosing the steps, 3 runs (84 atoms): 2,680 to 4,677 s each on 32 vCPUs (AMD EPYC).", "rev-vdW-DF2 relaxation in VASP, with the learned potential PET-MAD-S choosing the steps, 13 runs (16 to 48 atoms): 527 to 12,223 s each on 16 vCPUs (AMD EPYC, Intel Xeon).", "single points in VASP, in rev-vdW-DF2, optB88-vdW, BEEF-vdW (84 atoms): 2,514 s on 32 vCPUs (AMD EPYC).", "single points in VASP, in r²SCAN+rVV10, 6 runs (16 to 84 atoms): 620 to 2,984 s each on 32 vCPUs (AMD EPYC, Intel Xeon).", "single points in VASP, in rev-vdW-DF2, with spin (84 atoms): 871 s on 32 vCPUs (AMD EPYC).", "single points in VASP, in rev-vdW-DF2, optB88-vdW, BEEF-vdW, 7 runs (16 to 48 atoms): 1,169 to 4,266 s each on 16 vCPUs (AMD EPYC).", "search over packings with the learned potential PET-MAD-S and D3, 2 runs (44 to 48 atoms): 211 to 222 s each on 16 vCPUs (AMD EPYC).", "single points in VASP, in rev-vdW-DF2, with spin, 2 runs (44 to 48 atoms): 818 to 952 s each on 16 vCPUs (AMD EPYC)."]}